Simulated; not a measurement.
{"property": "segregation of a dopant, solute or vacancy to a planar fault", "host": "RhAl", "host_structure": "B2", "fault": "antiphase boundary on (1 1 0), with a shift of 1/2[1 -1 1]", "guest": "Pd on a site of Rh", "series": ["Guests on sites of Rh at the antiphase boundary on (1 1 0), with a shift of 1/2[1 -1 1] in B2 RhAl"], "definition": "A segregation energy is that of the cell with the guest at a site, less that with it at the reference, 11.6 Å from the fault's middle. A negative one means that the fault binds the guest. As the clean fault relaxed, its two sides moved 0.8 Å sideways from the ideal structure's.", "method": "r²SCAN, with plane waves and PAW, in a fixed periodic cell of 132 sites, in which the faults lie 23 Å apart and the guest 8.4 Å from its images. The learned potential PET-MAD, which knows no charge, relaxed 15 starts, with the guest or its neighbours pushed off each site. r²SCAN relaxed every atom, from each ideal site, keeping each start's symmetry. The plane waves faded out smoothly about a cutoff of 450 eV, with Gaussian smearing of 0.2 eV, and energies are taken to zero width. It was relaxed on 3×3×1 k-points, and its energy is on 9×8×2. The DFT code's search for lower electronic states ran on each final structure, on the coarser mesh, and included magnetic ones. PBEsol and RPBE repeated the main sites as single points on r²SCAN's structures, at 360 and 360 eV. The structures were scaled by 0.998 for PBEsol and 1.014 for RPBE, which brings the pure host to that functional's own volume. There is no spin–orbit coupling, and no vibration or temperature. Neighbours are listed out to 3.15 Å, or to 1.22 times the nearest one's distance if that is more.", "known_errors": "These segregation energies haven't been checked against measurements. Wider or longer cells, or denser k-meshes, moved the energies of ten substitutional solutes in nonmagnetic elemental metals by 0.005 eV (5%) on average, and at most by 0.02. Larger cells weren't tried in compounds. A search with three times the starts and no symmetry changed one of 13 cases drawn at random, none of them an interstitial, by over 0.01 eV. That was Ni in TiN, by 0.06, which can leave its site in several directions. A metal's expansion is an estimate, corrected by the finer mesh's stress and a guessed stiffness, and can differ by 0.05 Å from its relaxed structure's.", "segregation_energy_on_the_site_nearest_the_fault's_middle_eV": {"r2SCAN": -0.713, "PBEsol": -0.668, "RPBE": -0.623}, "agreement": "The methods agree on the sign. They span 0.09, or 13% of their mean size.", "sites": [{"height_ang": 1.15, "segregation_energy_eV": {"r2SCAN": -0.713, "PBEsol": -0.668, "RPBE": -0.623}, "r2SCAN": {"without_the_guest": {"neighbours_ang": "2 Al at 2.518, 1 Al at 2.560, 2 Al at 2.568, 2 Al at 2.594, 1 Rh at 2.924, 2 Rh at 2.979, 2 Rh at 2.995, 1 Rh at 3.028", "bader_charge_e": -2.16}, "neighbours_ang": "2 Al at 2.567, 1 Al at 2.594, 3 Al at 2.617, 1 Al at 2.622, 1 Rh at 2.931, 2 Rh at 2.965, 2 Rh at 2.970, 1 Rh at 3.018", "move_off_the_site_ang": 0.03, "bader_charge_e": -1.65, "segregation_on_the_coarser_mesh_eV": -0.7}}, {"height_ang": 3.26, "segregation_energy_eV": {"r2SCAN": -0.312, "PBEsol": -0.293, "RPBE": -0.276}, "r2SCAN": {"without_the_guest": {"neighbours_ang": "2 Al at 2.539, 4 Al at 2.580, 2 Al at 2.648, 1 Rh at 2.924, 1 Rh at 2.955, 1 Rh at 2.972, 2 Rh at 2.979, 1 Rh at 3.028", "bader_charge_e": -2.08}, "neighbours_ang": "2 Al at 2.583, 4 Al at 2.616, 2 Al at 2.687, 1 Rh at 2.903, 1 Rh at 2.944, 3 Rh at 2.966, 1 Rh at 3.010", "move_off_the_site_ang": 0.01, "bader_charge_e": -1.61, "segregation_on_the_coarser_mesh_eV": -0.312}}, {"height_ang": 5.34, "segregation_energy_eV": {"r2SCAN": -0.106}, "r2SCAN": {"without_the_guest": {"neighbours_ang": "2 Al at 2.559, 4 Al at 2.580, 2 Al at 2.621, 1 Rh at 2.955, 2 Rh at 2.971, 3 Rh at 2.978", "bader_charge_e": -2.09}, "neighbours_ang": "2 Al at 2.601, 2 Al at 2.611, 2 Al at 2.616, 2 Al at 2.654, 1 Rh at 2.938, 2 Rh at 2.961, 3 Rh at 2.967", "move_off_the_site_ang": 0.01, "bader_charge_e": -1.64, "segregation_on_the_coarser_mesh_eV": -0.105}}, {"height_ang": 9.54, "segregation_energy_eV": {"r2SCAN": -0.005}, "r2SCAN": {"without_the_guest": {"neighbours_ang": "6 Al at 2.579, 2 Al at 2.587, 3 Rh at 2.974, 3 Rh at 2.979", "bader_charge_e": -2.13}, "neighbours_ang": "6 Al at 2.609, 2 Al at 2.614, 4 Rh at 2.969, 2 Rh at 2.976", "move_off_the_site_ang": 0.0, "bader_charge_e": -1.69, "segregation_on_the_coarser_mesh_eV": 0.001}}, {"height_ang": 11.64, "role": "the reference", "stands_at_eV": 0.0, "r2SCAN": {"without_the_guest": {"neighbours_ang": "8 Al at 2.580, 6 Rh at 2.978", "bader_charge_e": -2.14}, "neighbours_ang": "8 Al at 2.609, 2 Rh at 2.969, 4 Rh at 2.976", "move_off_the_site_ang": 0.0, "bader_charge_e": -1.7}}], "relaxation_volume_at_the_reference_from_the_cell's_pressure_r2SCAN_ang3": 2.0, "clean_fault_r2SCAN": {"energy_mJ_per_m2": 744, "expansion_along_the_normal_ang": 0.2, "volume_for_each_site_ang3": 13.33}, "perfect_crystal_r2SCAN": {"space_group": "Pm-3m (221)", "unstrained_cell_to_which_the_indices_refer": {"a_ang": 2.979, "b_ang": 2.979, "c_ang": 2.979, "alpha": 90.0, "beta": 90.0, "gamma": 90.0}, "bulk_modulus_at_fixed_shape_and_sites_GPa": 213}, "structures_r2SCAN": {"about": "The atoms are those nearest the guest, in Å from it, with z along the fault's normal.", "cell_ang": [[0.0, 8.425, 0.0], [-8.936, 0.0, 0.0], [-1.489, 0.828, 23.366]], "at_a_height_of_1.15_ang": ["Pd 0.000 0.000 0.000", "Al -1.503 -0.062 2.078", "Al 1.507 -0.062 2.079", "Al 0.000 1.131 -2.334", "Al -1.517 2.129 -0.056", "Al 1.522 2.130 -0.057", "Al -1.513 -2.136 -0.066", "Al 1.518 -2.136 -0.066", "Rh 0.003 2.034 2.110", "Rh -1.492 -0.990 -2.363", "Rh 1.496 -0.990 -2.362", "Rh 2.969 0.014 0.033", "Rh -2.970 0.014 0.033", "Rh 0.003 -2.154 2.114", "Al 0.000 -3.082 -2.281", "Al 2.981 1.124 -2.281", "Al -2.982 1.123 -2.281", "Rh -2.975 2.045 2.131", "Rh 2.980 2.045 2.131", "Rh 0.000 -4.200 0.027", "Rh 0.003 -0.073 4.210", "Rh -2.976 -2.166 2.129", "Rh -1.483 3.212 -2.362", "Rh 1.487 3.212 -2.362", "Rh 2.982 -2.166 2.129", "Al 0.001 -0.927 -4.397"], "at_the_reference": ["Pd 0.000 0.000 0.000", "Al -1.505 2.129 0.000", "Al -1.506 -2.129 0.000", "Al 1.506 2.129 0.000", "Al 1.505 -2.129 0.000", "Al -1.505 0.000 2.132", "Al -1.505 0.000 -2.132", "Al 1.505 0.000 2.132", "Al 1.505 0.000 -2.132", "Rh 2.969 0.000 0.000", "Rh -2.969 0.000 0.000", "Rh 0.000 2.106 -2.102", "Rh 0.000 -2.106 -2.102", "Rh 0.000 2.106 2.102", "Rh 0.000 -2.106 2.102", "Rh 0.001 0.001 -4.202", "Rh -0.001 -0.001 4.202", "Rh 2.978 2.105 2.105", "Rh -2.978 2.105 -2.105", "Rh 2.978 -2.105 2.105", "Rh -2.978 -2.105 -2.105", "Rh -2.978 2.105 2.104", "Rh -2.978 -2.105 2.104", "Rh 2.978 2.105 -2.104", "Rh 2.978 -2.105 -2.104", "Rh 0.000 4.213 0.000"]}, "run_times": ["r²SCAN relaxation of the perfect crystal, in the DFT code (2 atoms): 13 s on 8 vCPUs (AMD EPYC).", "a search of a boundary's structures on the learned potential PET-MAD (22 atoms): 45 s on 16 vCPUs (AMD EPYC).", "r²SCAN relaxation of a fault, with single points of it and of the perfect crystal, in the DFT code (22 atoms): 514 s on 16 vCPUs (AMD EPYC).", "a search of a guest's sites and forms on the learned potential PET-MAD (132 atoms): 32 s on 16 vCPUs (Intel Xeon).", "r²SCAN runs of the wide cell without a guest, in the DFT code, 2 runs (132 atoms): 329 to 349 s each on 16 vCPUs (AMD EPYC, Intel Xeon 6975P-C).", "r²SCAN relaxation and single point of a guest at one site, in the DFT code, 5 runs (132 atoms): 1,049 to 2,078 s each on 16 vCPUs (Intel Xeon, Intel Xeon 6975P-C).", "PBEsol search for the perfect crystal's volume, in the DFT code (2 atoms): 5 s on 8 vCPUs (AMD EPYC).", "PBEsol single points on r²SCAN's structures, in the DFT code, 3 runs (132 atoms): 650 to 818 s each on 16 vCPUs (AMD EPYC 9755, Intel Xeon 6975P-C).", "RPBE search for the perfect crystal's volume, in the DFT code (2 atoms): 7 s on 8 vCPUs (AMD EPYC).", "RPBE single points on r²SCAN's structures, in the DFT code, 3 runs (132 atoms): 521 to 1,045 s each on 16 vCPUs (AMD EPYC 9755, Intel Xeon Platinum 8375C, Intel Xeon Platinum 8488C)."]}